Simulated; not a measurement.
{"series": "Adsorption of oxidants on amorphous SiO₂ with 4.1 F per nm²", "what_changes": "the oxidant", "about": "These values are gathered from the members' own records, and the series may have further members that aren't given here. A pair of members is compared in the methods that have both. The methods disagree on it if two put it in opposite orders, each by more than any stated margin, and it's otherwise too close to tell if one is within that margin. Signs are counted likewise. A percentage is null where the mean size is within the margin. Agreement between methods doesn't show that they're right.", "quantities": [{"quantity": "adsorption energy, in eV", "methods_and_checks": ["Plane-wave PAW DFT, with one adsorbate in a periodic slab's cell. A learned potential proposed the poses, r²SCAN+rVV10 relaxed the best, and the other functionals took its lowest structure, which they relaxed again on metals and left as it was elsewhere, so another form may be lower in them. Each value is for the lowest structure found in which the adsorbate stays whole, counted from the clean slab and the free adsorbate, and is negative for binding. A member that reacted in every start, or in effect in its lowest structure, is missing. Reactions weren't searched for and no barrier was calculated, so a member with no remark on a lower product may be only metastable too. Members can also differ in their cell, as each one's coverage shows, and unlike surfaces in their slab's thickness and in how fully they're ended."], "members": [{"member": "H2O", "note": "0.7 per nm²; hydrogen-bonded, reaching below the outermost atoms; counted from a metastable form of the clean slab; its class is unchecked against measurements", "r²SCAN+rVV10": -0.38, "rev-vdW-DF2": -0.32, "RPBE-D3": -0.3, "HSE06-D3": -0.33, "ωB97M-V": -0.37}, {"member": "O2", "note": "0.7 per nm²; no bond to the surface, reaching below the outermost atoms; counted from a metastable form of the clean slab; its class is unchecked against measurements", "r²SCAN+rVV10": -0.21, "rev-vdW-DF2": -0.16, "RPBE-D3": -0.12, "HSE06-D3": -0.15, "ωB97M-V": -0.2}, {"member": "O3", "note": "0.7 per nm²; no bond to the surface, reaching below the outermost atoms; counted from a metastable form of the clean slab; its class is unchecked against measurements", "r²SCAN+rVV10": -0.38, "rev-vdW-DF2": -0.29, "RPBE-D3": -0.2, "HSE06-D3": -0.25, "ωB97M-V": -0.34}], "agreement": {"margin": 0.05, "all methods": {"on_each_member's_sign": {"agree": 3, "disagree": 0}, "on_each_pair's_order": {"agree": 2, "disagree": 0, "too_close_to_tell": 1}}, "rev-vdW-DF2 against r²SCAN+rVV10": {"on_each_member's_sign": {"agree": 3, "disagree": 0}, "on_each_pair's_order": {"agree": 2, "disagree": 0, "too_close_to_tell": 1}, "mean_difference": 0.0667, "mean_absolute_difference_as_percent_of_the_mean_size": 20.6, "mean_absolute_difference_in_changes_between_members_as_percent_of_their_mean_size": 23.5}, "RPBE-D3 against r²SCAN+rVV10": {"on_each_member's_sign": {"agree": 3, "disagree": 0}, "on_each_pair's_order": {"agree": 2, "disagree": 0, "too_close_to_tell": 1}, "mean_difference": 0.117, "mean_absolute_difference_as_percent_of_the_mean_size": 36.1, "mean_absolute_difference_in_changes_between_members_as_percent_of_their_mean_size": 58.8}, "HSE06-D3 against r²SCAN+rVV10": {"on_each_member's_sign": {"agree": 3, "disagree": 0}, "on_each_pair's_order": {"agree": 2, "disagree": 0, "too_close_to_tell": 1}, "mean_difference": 0.08, "mean_absolute_difference_as_percent_of_the_mean_size": 24.7, "mean_absolute_difference_in_changes_between_members_as_percent_of_their_mean_size": 47.1}, "ωB97M-V against r²SCAN+rVV10": {"on_each_member's_sign": {"agree": 3, "disagree": 0}, "on_each_pair's_order": {"agree": 2, "disagree": 0, "too_close_to_tell": 1}, "mean_difference": 0.02, "mean_absolute_difference_as_percent_of_the_mean_size": 6.2, "mean_absolute_difference_in_changes_between_members_as_percent_of_their_mean_size": 17.6}}}]}